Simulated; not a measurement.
{"series": "Adsorption of the hydrides of C, N, O and F on bare β-Si₃N₄(10-10), beyond DFT", "what_changes": "the element", "about": "These values are gathered from the members' own records, and the series may have further members that aren't given here. A pair of members is compared in the methods that have both. The methods disagree on it if two put it in opposite orders, each by more than any stated margin, and it's otherwise too close to tell if one is within that margin. Signs are counted likewise. A percentage is null where the mean size is within the margin. Agreement between methods doesn't show that they're right.", "quantities": [{"quantity": "adsorption energy, in eV", "methods_and_checks": ["Plane-wave PAW DFT, with one adsorbate in a periodic slab's cell. A learned potential proposed the poses, r²SCAN+rVV10 relaxed the best, and the other functionals took its lowest structure, which they relaxed again on metals and left as it was elsewhere, so another form may be lower in them. Each value is for the lowest structure found in which the adsorbate stays whole, counted from the clean slab and the free adsorbate, and is negative for binding. A member that reacted in every start, or in effect in its lowest structure, is missing. Reactions weren't searched for and no barrier was calculated, so a member with no remark on a lower product may be only metastable too. Members can also differ in their cell, as each one's coverage shows, and unlike surfaces in their slab's thickness and in how fully they're ended. The methods beyond DFT are single points on r²SCAN+rVV10's structures. The RPA takes the whole slab and PBEsol's orbitals, and rSE adds renormalised single excitations. A CCSD(T)-corrected value is RPA+rSE's on the slab, or failing that r²SCAN+rVV10's, plus CCSD(T)'s difference from it on a capped cluster."], "members": [{"member": "NH3", "note": "0.8 per nm²; N bonded to the surface's Si at 1.90 Å; in r²SCAN+rVV10 its class is unchecked against measurements; in RPA+rSE its class is unchecked against measurements", "RPA+rSE": -2.07, "RPA": -2.06, "r²SCAN+rVV10": -2.19, "rev-vdW-DF2": -2.04, "RPBE-D3": -1.92, "HSE06-D3": -2.21, "ωB97M-V": -2.18}, {"member": "H2O", "note": "0.8 per nm²; O bonded to the surface's Si at 1.87 Å; in r²SCAN+rVV10 its class is unchecked against measurements; in RPA+rSE its class is unchecked against measurements", "RPA+rSE": -1.37, "RPA": -1.35, "r²SCAN+rVV10": -1.5, "rev-vdW-DF2": -1.34, "RPBE-D3": -1.2, "HSE06-D3": -1.47, "ωB97M-V": -1.51}, {"member": "HF", "note": "0.8 per nm²; F bonded to the surface's Si at 1.99 Å; the search also met a lower product of a reaction, at -4.78 eV in r²SCAN+rVV10; in r²SCAN+rVV10 its class is unchecked against measurements; in RPA+rSE its class is unchecked against measurements", "RPA+rSE": -0.6, "RPA": -0.52, "r²SCAN+rVV10": -0.71, "rev-vdW-DF2": -0.58, "RPBE-D3": -0.48, "HSE06-D3": -0.63, "ωB97M-V": -0.7}], "agreement": {"margin": 0.05, "all methods": {"on_each_member's_sign": {"agree": 3, "disagree": 0}, "on_each_pair's_order": {"agree": 3, "disagree": 0}}, "RPA against RPA+rSE": {"on_each_member's_sign": {"agree": 3, "disagree": 0}, "on_each_pair's_order": {"agree": 3, "disagree": 0}, "mean_difference": 0.0367, "mean_absolute_difference_as_percent_of_the_mean_size": 2.7, "mean_absolute_difference_in_changes_between_members_as_percent_of_their_mean_size": 4.8}, "r²SCAN+rVV10 against RPA+rSE": {"on_each_member's_sign": {"agree": 3, "disagree": 0}, "on_each_pair's_order": {"agree": 3, "disagree": 0}, "mean_difference": -0.12, "mean_absolute_difference_as_percent_of_the_mean_size": 8.9, "mean_absolute_difference_in_changes_between_members_as_percent_of_their_mean_size": 1.4}, "rev-vdW-DF2 against RPA+rSE": {"on_each_member's_sign": {"agree": 3, "disagree": 0}, "on_each_pair's_order": {"agree": 3, "disagree": 0}, "mean_difference": 0.0267, "mean_absolute_difference_as_percent_of_the_mean_size": 2.0, "mean_absolute_difference_in_changes_between_members_as_percent_of_their_mean_size": 0.7}, "RPBE-D3 against RPA+rSE": {"on_each_member's_sign": {"agree": 3, "disagree": 0}, "on_each_pair's_order": {"agree": 3, "disagree": 0}, "mean_difference": 0.147, "mean_absolute_difference_as_percent_of_the_mean_size": 10.9, "mean_absolute_difference_in_changes_between_members_as_percent_of_their_mean_size": 3.4}, "HSE06-D3 against RPA+rSE": {"on_each_member's_sign": {"agree": 3, "disagree": 0}, "on_each_pair's_order": {"agree": 3, "disagree": 0}, "mean_difference": -0.09, "mean_absolute_difference_as_percent_of_the_mean_size": 6.7, "mean_absolute_difference_in_changes_between_members_as_percent_of_their_mean_size": 7.5}, "ωB97M-V against RPA+rSE": {"on_each_member's_sign": {"agree": 3, "disagree": 0}, "on_each_pair's_order": {"agree": 3, "disagree": 0}, "mean_difference": -0.117, "mean_absolute_difference_as_percent_of_the_mean_size": 8.7, "mean_absolute_difference_in_changes_between_members_as_percent_of_their_mean_size": 2.7}}}]}